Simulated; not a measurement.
{"series": "added HX (4.7 per nm²), on a rearranged form of amorphous Ta₂O₅ with OH", "what_changes": "the halogen X", "about": "These values are gathered from the members' own records, and the series may have further members that aren't given here. A pair of members is compared in the methods that have both. The methods disagree on it if two put it in opposite orders, each by more than any stated margin, and it's otherwise too close to tell if one is within that margin. Signs are counted likewise. A percentage is null where the mean size is within the margin. Agreement between methods doesn't show that they're right.", "quantities": [{"quantity": "the mean energy of HX(g) → HX(surface, split or whole), in eV", "methods_and_checks": ["r²SCAN+rVV10, on the lowest structures that a search on learned potentials and DFT's relaxations found. A mean or a change counts from the starting surface. RPBE, rev-vdW-DF2 and HSE06 are single points on the r²SCAN+rVV10 structures and lattice, and of those only rev-vdW-DF2 has dispersion. The cell keeps the untreated lattice, so a modified layer can be strained. Energies have no zero-point, thermal or spin–orbit terms, and none is a barrier. These values haven't been checked against measurements. The starting surface is a rearranged form, which a search with nothing added found below the surface as it was first made."], "members": [{"member": "F", "note": "Back bonds broken in the cell: 4. Added atoms that lie beneath a neighbour, other than H on N, O or a halogen: 0. Atoms other than H, N, O, S and halogens that lie over 1.2 Å from the starting places that they best match: 1 Ta (up to 2.4 Å; 1 lifted by over 1.5 Å, and at most 1.7). Still whole: 0 of the 6 HF. New bonds among the surface's own atoms: 1 Ta–O. These changes count from the rearranged start. Of the back bonds of the surface as it was first made it breaks fewer (1), so some may only undo that rearrangement. New bonds to the starting surface's terminal groups aren't counted, though those can take part. Formed, and still on the surface: 4 H₂O (1 bonded to an atom of the surface).", "r²SCAN+rVV10": -1.2, "RPBE": -0.87, "rev-vdW-DF2": -1.08, "HSE06": -1.06}, {"member": "Cl", "note": "Back bonds broken in the cell: 4. Added atoms that lie beneath a neighbour, other than H on N, O or a halogen: 0. Atoms other than H, N, O, S and halogens that lie over 1.2 Å from the starting places that they best match: 1 Ta (up to 2.4 Å; 1 lifted by over 1.5 Å, and at most 1.7). Still whole: 0 of the 6 HCl. New bonds among the surface's own atoms: 2 Ta–O. These changes count from the rearranged start. Of the back bonds of the surface as it was first made it breaks fewer (2), so some may only undo that rearrangement. New bonds to the starting surface's terminal groups aren't counted, though those can take part. Formed, and still on the surface: 4 H₂O (2 bonded to an atom of the surface).", "r²SCAN+rVV10": -0.96, "RPBE": -0.4, "rev-vdW-DF2": -0.84, "HSE06": -0.72}], "agreement": {"margin": 0.03, "all methods": {"on_each_member's_sign": {"agree": 2, "disagree": 0}, "on_each_pair's_order": {"agree": 1, "disagree": 0}}, "RPBE against r²SCAN+rVV10": {"on_each_member's_sign": {"agree": 2, "disagree": 0}, "on_each_pair's_order": {"agree": 1, "disagree": 0}, "mean_difference": 0.445, "mean_absolute_difference_as_percent_of_the_mean_size": 41.2, "mean_absolute_difference_in_changes_between_members_as_percent_of_their_mean_size": 95.8}, "rev-vdW-DF2 against r²SCAN+rVV10": {"on_each_member's_sign": {"agree": 2, "disagree": 0}, "on_each_pair's_order": {"agree": 1, "disagree": 0}, "mean_difference": 0.12, "mean_absolute_difference_as_percent_of_the_mean_size": 11.1, "mean_absolute_difference_in_changes_between_members_as_percent_of_their_mean_size": 0.0}, "HSE06 against r²SCAN+rVV10": {"on_each_member's_sign": {"agree": 2, "disagree": 0}, "on_each_pair's_order": {"agree": 1, "disagree": 0}, "mean_difference": 0.19, "mean_absolute_difference_as_percent_of_the_mean_size": 17.6, "mean_absolute_difference_in_changes_between_members_as_percent_of_their_mean_size": 41.7}}}, {"quantity": "the rise of the vacuum level over the slab's inside, in eV", "methods_and_checks": ["r²SCAN+rVV10, on the lowest structures that a search on learned potentials and DFT's relaxations found. A mean or a change counts from the starting surface. RPBE, rev-vdW-DF2 and HSE06 are single points on the r²SCAN+rVV10 structures and lattice, and of those only rev-vdW-DF2 has dispersion. The cell keeps the untreated lattice, so a modified layer can be strained. Energies have no zero-point, thermal or spin–orbit terms, and none is a barrier. These values haven't been checked against measurements. The starting surface is a rearranged form, which a search with nothing added found below the surface as it was first made. A rebuilt layer's shift of levels depends on the structure that its search ended in, which all the methods share. In 76 such layers a second search moved it by a mean 22% (0.24 eV) in r²SCAN+rVV10, and by up to 2 eV, with a change of sign. It moved 78 plain overlayers' shifts by a mean 4%, and seven of those by 0.05 to 0.5 eV."], "members": [{"member": "F", "r²SCAN+rVV10": 0.59, "RPBE": 0.6, "rev-vdW-DF2": 0.6, "HSE06": 0.58}, {"member": "Cl", "r²SCAN+rVV10": 0.29, "RPBE": 0.35, "rev-vdW-DF2": 0.28, "HSE06": 0.21}], "agreement": {"margin": 0.03, "all methods": {"on_each_member's_sign": {"agree": 2, "disagree": 0}, "on_each_pair's_order": {"agree": 1, "disagree": 0}}, "RPBE against r²SCAN+rVV10": {"on_each_member's_sign": {"agree": 2, "disagree": 0}, "on_each_pair's_order": {"agree": 1, "disagree": 0}, "mean_difference": 0.035, "mean_absolute_difference_as_percent_of_the_mean_size": 8.0, "mean_absolute_difference_in_changes_between_members_as_percent_of_their_mean_size": 16.7}, "rev-vdW-DF2 against r²SCAN+rVV10": {"on_each_member's_sign": {"agree": 2, "disagree": 0}, "on_each_pair's_order": {"agree": 1, "disagree": 0}, "mean_difference": 0.0, "mean_absolute_difference_as_percent_of_the_mean_size": 2.3, "mean_absolute_difference_in_changes_between_members_as_percent_of_their_mean_size": 6.7}, "HSE06 against r²SCAN+rVV10": {"on_each_member's_sign": {"agree": 2, "disagree": 0}, "on_each_pair's_order": {"agree": 1, "disagree": 0}, "mean_difference": -0.045, "mean_absolute_difference_as_percent_of_the_mean_size": 10.2, "mean_absolute_difference_in_changes_between_members_as_percent_of_their_mean_size": 23.3}}}, {"quantity": "the energy to take off TaX₅(g), in eV", "methods_and_checks": ["r²SCAN+rVV10. Each value is one local removal from the lowest structure that a search found, with ligands from within 5 Å. What stays behind was only relaxed, so a value is an upper bound, and can jump by several eV between members with the atom that was within reach and how well its hole heals. All the methods share those structures, so their agreement doesn't make such a jump a trend in etching. None has been checked against a measurement. RPBE, rev-vdW-DF2 and HSE06 are single points on the r²SCAN+rVV10 structures and lattice, and of those only rev-vdW-DF2 has dispersion. The cell keeps the untreated lattice, so a modified layer can be strained. Energies have no zero-point, thermal or spin–orbit terms, and none is a barrier."], "members": [{"member": "F", "note": "Bonds cut: 4 Ta–O and 3 Ta–F. It had 2 of its 5 ligands, and took 3 from other atoms.", "r²SCAN+rVV10": 4.89, "RPBE": 2.99, "rev-vdW-DF2": 4.31, "HSE06": 4.18}, {"member": "Cl", "note": "Bonds cut: 4 Ta–O and 4 Ta–Cl. It had 2 of its 5 ligands, and took 3 from other atoms.", "r²SCAN+rVV10": 6.21, "RPBE": 3.18, "rev-vdW-DF2": 5.49, "HSE06": 4.8}], "agreement": {"margin": 0.03, "all methods": {"on_each_member's_sign": {"agree": 2, "disagree": 0}, "on_each_pair's_order": {"agree": 1, "disagree": 0}}, "RPBE against r²SCAN+rVV10": {"on_each_member's_sign": {"agree": 2, "disagree": 0}, "on_each_pair's_order": {"agree": 1, "disagree": 0}, "mean_difference": -2.46, "mean_absolute_difference_as_percent_of_the_mean_size": 44.4, "mean_absolute_difference_in_changes_between_members_as_percent_of_their_mean_size": 85.6}, "rev-vdW-DF2 against r²SCAN+rVV10": {"on_each_member's_sign": {"agree": 2, "disagree": 0}, "on_each_pair's_order": {"agree": 1, "disagree": 0}, "mean_difference": -0.65, "mean_absolute_difference_as_percent_of_the_mean_size": 11.7, "mean_absolute_difference_in_changes_between_members_as_percent_of_their_mean_size": 10.6}, "HSE06 against r²SCAN+rVV10": {"on_each_member's_sign": {"agree": 2, "disagree": 0}, "on_each_pair's_order": {"agree": 1, "disagree": 0}, "mean_difference": -1.06, "mean_absolute_difference_as_percent_of_the_mean_size": 19.1, "mean_absolute_difference_in_changes_between_members_as_percent_of_their_mean_size": 53.0}}}, {"quantity": "the energy to take off H₂O(g), in eV", "methods_and_checks": ["r²SCAN+rVV10. Each value is one local removal from the lowest structure that a search found, with ligands from within 5 Å. What stays behind was only relaxed, so a value is an upper bound, and can jump by several eV between members with the atom that was within reach and how well its hole heals. All the methods share those structures, so their agreement doesn't make such a jump a trend in etching. None has been checked against a measurement. RPBE, rev-vdW-DF2 and HSE06 are single points on the r²SCAN+rVV10 structures and lattice, and of those only rev-vdW-DF2 has dispersion. The cell keeps the untreated lattice, so a modified layer can be strained. Energies have no zero-point, thermal or spin–orbit terms, and none is a barrier."], "members": [{"member": "F", "note": "Bonds cut: none. It had 2 of its 2 ligands already.", "r²SCAN+rVV10": 0.77, "RPBE": 0.28, "rev-vdW-DF2": 0.68, "HSE06": 0.55}, {"member": "Cl", "note": "Bonds cut: none. It had 2 of its 2 ligands already.", "r²SCAN+rVV10": 0.83, "RPBE": 0.31, "rev-vdW-DF2": 0.76, "HSE06": 0.63}], "agreement": {"margin": 0.03, "all methods": {"on_each_member's_sign": {"agree": 2, "disagree": 0}, "on_each_pair's_order": {"agree": 0, "disagree": 0, "too_close_to_tell": 1}}, "RPBE against r²SCAN+rVV10": {"on_each_member's_sign": {"agree": 2, "disagree": 0}, "on_each_pair's_order": {"agree": 0, "disagree": 0, "too_close_to_tell": 1}, "mean_difference": -0.505, "mean_absolute_difference_as_percent_of_the_mean_size": 63.1, "mean_absolute_difference_in_changes_between_members_as_percent_of_their_mean_size": 50.0}, "rev-vdW-DF2 against r²SCAN+rVV10": {"on_each_member's_sign": {"agree": 2, "disagree": 0}, "on_each_pair's_order": {"agree": 1, "disagree": 0}, "mean_difference": -0.08, "mean_absolute_difference_as_percent_of_the_mean_size": 10.0, "mean_absolute_difference_in_changes_between_members_as_percent_of_their_mean_size": 33.3}, "HSE06 against r²SCAN+rVV10": {"on_each_member's_sign": {"agree": 2, "disagree": 0}, "on_each_pair's_order": {"agree": 1, "disagree": 0}, "mean_difference": -0.21, "mean_absolute_difference_as_percent_of_the_mean_size": 26.2, "mean_absolute_difference_in_changes_between_members_as_percent_of_their_mean_size": 33.3}}}]}